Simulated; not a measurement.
{"formula": "La3Ga2", "space_group": "C2/c", "property": "Bader charges", "method": {"name": "r²SCAN, with Bader's analysis of the density", "program": "our DFT code", "known_error": "In our tests on over 100 crystals, our DFT code's and VASP's mean charges of an element differed by 0.01 e in the median, and by about 0.3 e at most, in perchlorates, where our DFT code's match a calculation with all the electrons."}, "notes": ["A Bader charge is not an oxidation state: in a salt it's usually smaller, and in an alloy it also counts how the atoms share the space.", "Our own script averages the atoms' charges, and gives any maximum of the density on a bond between two like atoms of a non-metal or metalloid to those atoms.", "Electrons between the atoms, as in an electride, count as an atom's unless the density has a maximum there."], "caution": "The crystal's structure or ground state is in some doubt; see the notes after the results.", "values": {"mean_charges_e": {"La": 0.98, "Ga": -1.47}, "mean_basin_volumes_Å3": {"La": 27.1, "Ga": 30.0}}, "structure": {"cell": {"a": 8.347, "b": 8.468, "c": 8.462, "beta": 109.23}, "sites": [["La", "4e", 0, 0.1651, 0.25], ["La", "8f", 0.2041, 0.4554, 0.9865], ["Ga", "8f", 0.0982, 0.2121, 0.6554]], "relaxed_in": "r²SCAN", "starting_structure": "a guess, made by putting other elements into another crystal's structure, and relaxing or resizing it with learned potentials"}, "ground_state": {"method": "r²SCAN", "program": "our DFT code", "energy_above_hull_meV_per_atom": 1, "magnetic_order": "ferromagnetic", "kind_of_order_is_decided_in_this_method": false}, "notes_on_the_results": {"notes": ["The remaining notes are on the crystal's structure and ground state.", "Learned potentials relaxed some other structures of this formula and put them higher, and DFT didn't calculate them, so one may still be lower.", "The magnetic order is undecided, since a rougher run with opposed spins, which are slight within the atomic spheres, ended near or below parallel spins and wasn't followed up. DFT often gives a metal weak moments that the real one lacks, so this one's may not be real."]}, "run_times": {"this_property": ["Our DFT code, r²SCAN single point with Bader charges (10 atoms, 300 k-points, spin-polarised): 53 s on 16 vCPUs (AMD EPYC)."]}}